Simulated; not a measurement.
{"formula": "NiB12H12", "space_group": "C2/c", "property": "Bader charges", "method": {"name": "r²SCAN+rVV10, with Bader's analysis of the density", "program": "our DFT code", "known_error": "In our tests on over 100 crystals, our DFT code's and VASP's mean charges of an element differed by 0.01 e in the median, and by about 0.3 e at most, in perchlorates, where our DFT code's match a calculation with all the electrons."}, "notes": ["Sites are numbered by element in the order of the structure's list, and are given only where an element's atoms differ by 0.05 e or more.", "A Bader charge is not an oxidation state: in a salt it's usually smaller, and in an alloy it also counts how the atoms share the space.", "Our own script averages the atoms' charges, and gives any maximum of the density on a bond between two like atoms of a non-metal or metalloid to those atoms.", "The remaining notes are on the crystal's structure and ground state.", "Without a U, the gap in r²SCAN+rVV10 of a compound with moments on an open d shell can be several times too narrow.", "r²SCAN+rVV10 can choose the wrong magnetic order, or give one to a crystal that really has none."], "caution": "The crystal's structure or ground state is in some doubt; see the notes after the results.", "structure": {"cell": {"a": 6.527, "b": 12.419, "c": 11.524, "beta": 98.49}, "sites": [["Ni", "4e", 0, 0.169, 0.25], ["B", "8f", 0.01, 0.3308, 0.6011], ["B", "8f", 0.0677, 0.4495, 0.8247], ["B", "8f", 0.0674, 0.2121, 0.8247], ["B", "8f", 0.1861, 0.2595, 0.7056], ["B", "8f", 0.1858, 0.4021, 0.7053], ["B", "8f", 0.2207, 0.3309, 0.8399], ["H", "8f", 0.0231, 0.3313, 0.4997], ["H", "8f", 0.1207, 0.4702, 0.3763], ["H", "8f", 0.1195, 0.1315, 0.8761], ["H", "8f", 0.1043, 0.1686, 0.103], ["H", "8f", 0.1611, 0.0525, 0.3232], ["H", "8f", 0.1609, 0.2859, 0.3228]], "relaxed_in": "r²SCAN+rVV10", "starting_structure": "a guess, made by putting other elements into another crystal's structure, and relaxing or resizing it with learned potentials"}, "values": {"mean_charges_e": {"Ni": 1.01, "B": 0.5, "H": -0.58}, "charges_of_unlike_sites_e": {"B1": 0.72, "B2": 0.73, "B3": 0.72, "B4": 0.27, "B5": 0.27, "B6": 0.28, "H1": -0.61, "H2": -0.61, "H3": -0.61, "H4": -0.56, "H5": -0.56, "H6": -0.56}, "mean_basin_volumes_Å3": {"Ni": 10.7, "B": 6.8, "H": 10.6}}, "ground_state": {"method": "r²SCAN+rVV10", "program": "our DFT code", "energy_above_hull_meV_per_atom": 0, "magnetic_order": "ferromagnetic", "kind_of_order_is_decided_in_this_method": false}, "notes_on_the_results": {"notes": ["The basins leave out 5% of the cell, where the density is under 0.001 electrons per bohr³.", "The remaining notes are on the crystal's structure and ground state.", "The magnetic order is undecided, since the lowest states are too close to rank with confidence."]}, "run_times": {"this_property": ["Our DFT code, r²SCAN+rVV10 single point with Bader charges (50 atoms, 96 k-points, spin-polarised): 83 s on 16 vCPUs (Intel Xeon)."]}}